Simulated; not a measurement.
{"formula": "VMn5Si2", "space_group": "R-3m", "property": "orbital make-up of the electronic states", "method": {"name": "r²SCAN, with Löwdin's projections of the states", "program": "our DFT code", "known_error": "In our tests on 61 crystals, our DFT code and VASP agreed within 0.05 eV on a centre and 1 point on a share nine times in ten, but another choice of orbitals often changes a share by 10 to 60% of itself, and typically moves a centre by 0.1 eV, or by 0.3 for an early metal's d and 0.7 for a metal's p."}, "notes": ["Our DFT code projects the states on free atoms' orbitals, made orthogonal by Löwdin's method, and our own script averages over energy, so counts and shares are approximate.", "A shell's centre is the mean energy of the middle 80% of its filled states, over all its element's atoms, and its marks are the means around their 10% and 90% points. Its count includes its share of the bonds, so a formally empty shell has one too.", "Energies are from the Fermi level, and states are counted down to −12 eV, or −17 for V 3d and Si 3p. A shell may have gaps between its marks, so its centre is a mean and needn't be a level. Weight in a distant band can pull a mark far out, and the centre too.", "Densities of states are of both spins, and are converged to about 5%, except beside narrow peaks and in dips. Those at the Fermi level are averaged over about 0.1 eV, so beside a steep edge they take in its tail.", "The rest of the states lies in shells that aren't named, such as most elements' outer s, or in no orbital, as between the atoms. Most metals' empty p shells aren't projected on, so their neighbours' counts and shares take in part of that weight.", "The remaining notes are on the crystal's structure and ground state.", "r²SCAN can give a metal moments that are too large, or that the real one lacks, and can choose the wrong order.", "r²SCAN's large moments on Mn made several metals' volumes over 5% too large in our tests."], "structure": {"cell": {"a": 3.983, "c": 19.523}, "sites": [["V", "3a", 0, 0, 0], ["Mn", "3b", 0, 0, 0.5], ["Mn", "6c", 0, 0, 0.126], ["Mn", "6c", 0, 0, 0.376], ["Si", "6c", 0, 0, 0.2517]], "relaxed_in": "r²SCAN", "starting_structure": "a guess, made by putting other elements into another crystal's structure, and relaxing or resizing it with learned potentials"}, "values": {"filled_shells": {"V 3d": {"electrons_per_atom": 3.9, "centre_eV": -2.68, "lower_mark_eV": -5.2, "upper_mark_eV": -1.6}, "Mn 3d": {"electrons_per_atom": 6.0, "centre_eV": -2.32, "lower_mark_eV": -4.7, "upper_mark_eV": -0.6}, "Si 3p": {"electrons_per_atom": 3.1, "centre_eV": -4.62, "lower_mark_eV": -6.5, "upper_mark_eV": -2.0}}, "states_at_the_fermi_level_per_eV_per_atom": 0.43, "mean_states_per_eV_per_atom_in_ranges_from_the_fermi_level": {"−1.5 to 0 eV": 0.83, "−0.3 to 0 eV": 0.55, "0 to 0.3 eV": 0.3, "0 to 1.5 eV": 0.95}, "shares_at_the_fermi_level_percent": {"Mn 3d": 90, "Si 3p": 1, "V 3d": 1, "the rest": 7}, "states_at_the_fermi_level_per_eV_per_atom_of_its_element": {"V 3d": 0.044, "Mn 3d": 0.62, "Si 3p": 0.026}}, "ground_state": {"method": "r²SCAN", "program": "our DFT code", "energy_above_hull_meV_per_atom": 27, "magnetic_order": "ferrimagnetic"}, "notes_on_the_results": {"notes": ["Within 1.5 eV of the Fermi level the density of states, per eV and atom and averaged over about 0.1 eV, is highest (2.16) at +1.40 eV. Within 1.5 eV of the Fermi level it is lowest (0.28) at +0.20 eV."]}, "run_times": {"this_property": ["Our DFT code, r²SCAN single point with density of states (8 atoms, 11×11×11 k-mesh, 19×19×19 k-mesh for the density of states, spin-polarised): 53 s on 16 vCPUs (AMD EPYC)."]}}